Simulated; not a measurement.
{"material": "amorphous Al₆₃Si₃₇ oxynitride with 20% N", "family": "silicate, aluminate and oxynitride glasses", "design": {"Al": 63, "Mg": 0, "Sr": 0, "La": 0, "Y": 0, "Sc": 0, "Ta": 0, "Ti": 0, "nitrogen": 20}, "nominal_atomic_percent": {"Al": 24.88, "Si": 14.61, "O": 48.4, "N": 12.1}, "method": "One small cell of this glass, which a learned potential quenched from the melt. r²SCAN in the DFT code relaxed the atoms without spin, in a cell whose volume the potential had set, and HSE06 was run on the result. A gap lies between a cell's highest filled and lowest empty levels at Γ, so tail and defect states count. The formation energy is from the elements' crystals and O₂ and N₂ molecules, with no correction. The quench is many orders of magnitude faster than any real melt's, and the glass has no hydrogen or pores, so a deposited film may be denser or lighter. This composition may crystallise, unmix or lose nitrogen when it is really melted.", "check_against_measurements": "None of these values has been checked against measurements.", "atoms_in_the_cell": {"Al": 19, "N": 9, "O": 37, "Si": 11}, "shows_crystalline_order": false, "formation_energy_ev_per_atom": -2.632, "r2scan_gap_ev": 3.872, "hse06_gap_ev": 4.836, "relaxation": {"converged": true, "steps": 5, "energy_change_ev": -0.069, "largest_force_left_ev_per_angstrom": 0.053}, "structure_from_the_learned_potential": {"cubic_cell_side_angstrom": 9.698, "positions_angstrom": {"Al": [[8.631, 0.264, 4.728], [6.946, 0.522, 2.173], [2.407, 9.434, 2.521], [1.761, 6.316, 2.133], [9.335, 2.595, 5.705], [4.798, 7.72, 2.437], [1.967, 0.487, 5.807], [9.322, 5.328, 7.203], [2.603, 7.527, 4.996], [1.949, 3.168, 7.572], [2.784, 1.203, 9.135], [1.361, 5.031, 5.164], [9.292, 8.52, 2.105], [6.85, 0.311, 6.661], [6.357, 5.313, 3.278], [6.302, 6.717, 0.429], [8.234, 7.228, 5.063], [3.445, 7.937, 0.081], [1.159, 8.323, 8.022]], "N": [[7.813, 7.254, 9.296], [6.759, 0.178, 8.476], [2.906, 9.54, 4.348], [5.955, 1.652, 1.198], [2.966, 7.702, 1.86], [8.979, 4.663, 9.388], [0.57, 3.878, 6.645], [6.923, 6.005, 4.869], [5.338, 9.566, 2.967]], "O": [[7.462, 4.847, 7.259], [5.334, 0.1, 5.807], [0.506, 6.627, 8.326], [2.641, 6.093, 6.114], [2.388, 9.161, 9.064], [1.645, 6.384, 3.882], [5.326, 3.895, 5.488], [7.861, 1.598, 5.919], [8.625, 8.378, 3.707], [9.552, 6.236, 5.718], [8.007, 9.285, 1.133], [0.78, 9.673, 2.273], [7.304, 3.978, 2.678], [6.179, 5.067, 9.642], [6.287, 6.721, 2.211], [1.513, 2.69, 9.326], [4.425, 1.609, 8.758], [4.397, 7.582, 4.349], [0.147, 6.971, 1.357], [9.444, 2.807, 1.616], [2.642, 3.835, 4.716], [4.406, 2.349, 3.467], [9.372, 3.504, 4.196], [5.127, 8.002, 0.485], [4.627, 4.941, 3.232], [9.462, 9.228, 8.563], [3.224, 0.987, 1.451], [3.161, 6.753, 8.587], [8.041, 1.371, 3.282], [7.925, 8.757, 5.956], [0.452, 1.069, 5.187], [6.952, 2.733, 8.69], [5.134, 5.991, 7.052], [1.735, 8.499, 6.371], [1.532, 4.811, 1.272], [3.272, 4.219, 7.81], [2.275, 1.468, 7.243]], "Si": [[4.172, 3.78, 4.249], [3.566, 5.731, 7.431], [4.597, 9.254, 4.514], [5.954, 1.519, 9.207], [0.586, 3.705, 0.581], [7.305, 4.261, 8.875], [6.178, 5.193, 6.097], [4.643, 1.386, 2.198], [9.201, 6.393, 9.625], [7.989, 8.96, 9.148], [8.515, 2.981, 2.939]]}}, "structure_relaxed_by_dft": {"cubic_cell_side_angstrom": 9.698, "positions_angstrom": {"Al": [[8.624, 0.266, 4.754], [6.958, 0.503, 2.187], [2.402, 9.437, 2.516], [1.787, 6.308, 2.128], [9.319, 2.602, 5.704], [4.804, 7.716, 2.437], [1.976, 0.491, 5.803], [9.327, 5.315, 7.218], [2.611, 7.52, 4.986], [1.969, 3.171, 7.558], [2.791, 1.211, 9.135], [1.366, 5.022, 5.162], [9.302, 8.522, 2.112], [6.828, 0.324, 6.662], [6.345, 5.295, 3.256], [6.29, 6.72, 0.415], [8.21, 7.221, 5.075], [3.448, 7.952, 0.08], [1.193, 8.308, 8.021]], "N": [[7.802, 7.252, 9.265], [6.773, 0.201, 8.484], [2.903, 9.543, 4.34], [5.971, 1.642, 1.211], [2.974, 7.707, 1.862], [8.98, 4.666, 9.382], [0.577, 3.871, 6.643], [6.911, 5.984, 4.857], [5.339, 9.561, 2.977]], "O": [[7.459, 4.837, 7.254], [5.304, 0.113, 5.826], [0.506, 6.621, 8.328], [2.659, 6.085, 6.098], [2.387, 9.179, 9.082], [1.641, 6.371, 3.875], [5.298, 3.895, 5.507], [7.84, 1.606, 5.913], [8.631, 8.379, 3.717], [9.536, 6.237, 5.735], [8.005, 9.262, 1.136], [0.78, 9.688, 2.234], [7.306, 3.975, 2.64], [6.158, 5.066, 9.644], [6.285, 6.714, 2.203], [1.511, 2.7, 9.313], [4.432, 1.62, 8.759], [4.412, 7.591, 4.355], [0.156, 6.974, 1.353], [9.446, 2.8, 1.606], [2.634, 3.811, 4.72], [4.427, 2.335, 3.49], [9.363, 3.509, 4.192], [5.123, 8.009, 0.484], [4.614, 4.927, 3.231], [9.48, 9.209, 8.559], [3.248, 0.984, 1.461], [3.14, 6.788, 8.564], [8.043, 1.37, 3.293], [7.903, 8.763, 5.962], [0.443, 1.066, 5.215], [6.945, 2.747, 8.678], [5.139, 5.998, 7.063], [1.748, 8.504, 6.367], [1.535, 4.799, 1.276], [3.269, 4.24, 7.832], [2.302, 1.474, 7.241]], "Si": [[4.171, 3.769, 4.258], [3.569, 5.741, 7.427], [4.595, 9.254, 4.525], [5.96, 1.534, 9.224], [0.589, 3.703, 0.575], [7.288, 4.277, 8.87], [6.159, 5.183, 6.088], [4.658, 1.375, 2.219], [9.196, 6.4, 9.62], [8.0, 8.964, 9.139], [8.511, 2.981, 2.929]]}}, "run_times": ["a learned potential's quench at 7 K/ps in LAMMPS, 4 melts to a run, 4 runs (400 atoms): 3,521 to 3,557 s each on 4 vCPUs (Intel Xeon).", "a learned potential's quench of 6 small cells in LAMMPS (81 atoms): 192 s on 4 vCPUs (AMD EPYC).", "r²SCAN relaxation, 6 runs (76 to 81 atoms): 13 to 38 s each on 16 vCPUs (AMD EPYC).", "r²SCAN single point, 6 runs (76 to 81 atoms): 5 to 15 s each on 16 vCPUs (AMD EPYC, Intel Xeon).", "HSE06 single point, 6 runs (76 to 81 atoms): 10 to 26 s each on 16 vCPUs (AMD EPYC, Intel Xeon)."]}